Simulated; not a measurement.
{"series": "OH replaced by F, on a rearranged form of amorphous SiO₂ with OH", "what_changes": "the coverage", "about": "These values are gathered from the members' own records, and the series may have further members that aren't given here. A pair of members is compared in the methods that have both. The methods disagree on it if two put it in opposite orders, each by more than any stated margin, and it's otherwise too close to tell if one is within that margin. Signs are counted likewise. A percentage is null where the mean size is within the margin. Agreement between methods doesn't show that they're right.", "quantities": [{"quantity": "the mean energy of OH(surface) + HF(g) → F(surface) + H₂O(g), in eV", "methods_and_checks": ["r²SCAN+rVV10, on the lowest structures that a search on learned potentials and DFT's relaxations found. A mean or a change counts from the starting surface. RPBE, rev-vdW-DF2 and HSE06 are single points on the r²SCAN+rVV10 structures and lattice, and of those only rev-vdW-DF2 has dispersion. The cell keeps the untreated lattice, so a modified layer can be strained. Energies have no zero-point, thermal or spin–orbit terms, and none is a barrier. These values haven't been checked against measurements. The starting surface is a rearranged form, which a search with nothing added found below the surface as it was first made."], "members": [{"member": "0.7 per nm²", "note": "The added atoms lie on the surface, and break none of its back bonds.", "r²SCAN+rVV10": -0.38, "RPBE": -0.4, "rev-vdW-DF2": -0.34, "HSE06": -0.38}, {"member": "1.4 per nm²", "note": "The added atoms lie on the surface, and break none of its back bonds.", "r²SCAN+rVV10": -0.37, "RPBE": -0.4, "rev-vdW-DF2": -0.34, "HSE06": -0.38}, {"member": "2.8 per nm²", "note": "The added atoms lie on the surface, and break none of its back bonds.", "r²SCAN+rVV10": -0.36, "RPBE": -0.41, "rev-vdW-DF2": -0.32, "HSE06": -0.37}, {"member": "4.1 per nm²", "note": "Back bonds broken in the cell, besides those of the atoms that were exchanged: 1. Added atoms that lie beneath a neighbour: 0. Atoms other than H, N, O, S and halogens that lie over 1.2 Å from the starting places that they best match: 3 Si (up to 1.8 Å). New bonds among the surface's own atoms: 1 Si–O. New bonds to the starting surface's terminal groups aren't counted, though those can take part. A structure with no broken back bond, and no added atom beneath a neighbour, is within 0.01 eV for each added atom, which is too near to rank.", "r²SCAN+rVV10": -0.34, "RPBE": -0.34, "rev-vdW-DF2": -0.3, "HSE06": -0.34}], "agreement": {"margin": 0.03, "all methods": {"on_each_member's_sign": {"agree": 4, "disagree": 0}, "on_each_pair's_order": {"agree": 1, "disagree": 0, "too_close_to_tell": 5}}, "RPBE against r²SCAN+rVV10": {"on_each_member's_sign": {"agree": 4, "disagree": 0}, "on_each_pair's_order": {"agree": 1, "disagree": 0, "too_close_to_tell": 5}, "mean_difference": -0.025, "mean_absolute_difference_as_percent_of_the_mean_size": 6.9, "mean_absolute_difference_in_changes_between_members_as_percent_of_their_mean_size": null}, "rev-vdW-DF2 against r²SCAN+rVV10": {"on_each_member's_sign": {"agree": 4, "disagree": 0}, "on_each_pair's_order": {"agree": 1, "disagree": 0, "too_close_to_tell": 5}, "mean_difference": 0.0375, "mean_absolute_difference_as_percent_of_the_mean_size": 10.3, "mean_absolute_difference_in_changes_between_members_as_percent_of_their_mean_size": null}, "HSE06 against r²SCAN+rVV10": {"on_each_member's_sign": {"agree": 4, "disagree": 0}, "on_each_pair's_order": {"agree": 1, "disagree": 0, "too_close_to_tell": 5}, "mean_difference": -0.005, "mean_absolute_difference_as_percent_of_the_mean_size": 1.4, "mean_absolute_difference_in_changes_between_members_as_percent_of_their_mean_size": null}}}, {"quantity": "the rise of the vacuum level over the slab's inside, in eV", "methods_and_checks": [{"for": ["0.7 per nm²", "1.4 per nm²", "2.8 per nm²"], "about": "r²SCAN+rVV10, on the lowest structures that a search on learned potentials and DFT's relaxations found. A mean or a change counts from the starting surface. RPBE, rev-vdW-DF2 and HSE06 are single points on the r²SCAN+rVV10 structures and lattice, and of those only rev-vdW-DF2 has dispersion. The cell keeps the untreated lattice, so a modified layer can be strained. Energies have no zero-point, thermal or spin–orbit terms, and none is a barrier. These values haven't been checked against measurements. The starting surface is a rearranged form, which a search with nothing added found below the surface as it was first made."}, {"for": ["4.1 per nm²"], "about": "r²SCAN+rVV10, on the lowest structures that a search on learned potentials and DFT's relaxations found. A mean or a change counts from the starting surface. RPBE, rev-vdW-DF2 and HSE06 are single points on the r²SCAN+rVV10 structures and lattice, and of those only rev-vdW-DF2 has dispersion. The cell keeps the untreated lattice, so a modified layer can be strained. Energies have no zero-point, thermal or spin–orbit terms, and none is a barrier. These values haven't been checked against measurements. The starting surface is a rearranged form, which a search with nothing added found below the surface as it was first made. A rebuilt layer's shift of levels depends on the structure that its search ended in, which all the methods share. In 76 such layers a second search moved it by a mean 22% (0.24 eV) in r²SCAN+rVV10, and by up to 2 eV, with a change of sign. It moved 78 plain overlayers' shifts by a mean 4%, and seven of those by 0.05 to 0.5 eV."}], "members": [{"member": "0.7 per nm²", "r²SCAN+rVV10": 0.16, "RPBE": 0.16, "rev-vdW-DF2": 0.16, "HSE06": 0.16}, {"member": "1.4 per nm²", "r²SCAN+rVV10": 0.39, "RPBE": 0.38, "rev-vdW-DF2": 0.38, "HSE06": 0.39}, {"member": "2.8 per nm²", "r²SCAN+rVV10": 0.65, "RPBE": 0.63, "rev-vdW-DF2": 0.63, "HSE06": 0.66}, {"member": "4.1 per nm²", "r²SCAN+rVV10": 0.94, "RPBE": 0.92, "rev-vdW-DF2": 0.92, "HSE06": 0.96}], "agreement": {"margin": 0.03, "all methods": {"on_each_member's_sign": {"agree": 4, "disagree": 0}, "on_each_pair's_order": {"agree": 6, "disagree": 0}}, "RPBE against r²SCAN+rVV10": {"on_each_member's_sign": {"agree": 4, "disagree": 0}, "on_each_pair's_order": {"agree": 6, "disagree": 0}, "mean_difference": -0.0125, "mean_absolute_difference_as_percent_of_the_mean_size": 2.3, "mean_absolute_difference_in_changes_between_members_as_percent_of_their_mean_size": 2.7}, "rev-vdW-DF2 against r²SCAN+rVV10": {"on_each_member's_sign": {"agree": 4, "disagree": 0}, "on_each_pair's_order": {"agree": 6, "disagree": 0}, "mean_difference": -0.0125, "mean_absolute_difference_as_percent_of_the_mean_size": 2.3, "mean_absolute_difference_in_changes_between_members_as_percent_of_their_mean_size": 2.7}, "HSE06 against r²SCAN+rVV10": {"on_each_member's_sign": {"agree": 4, "disagree": 0}, "on_each_pair's_order": {"agree": 6, "disagree": 0}, "mean_difference": 0.0075, "mean_absolute_difference_as_percent_of_the_mean_size": 1.4, "mean_absolute_difference_in_changes_between_members_as_percent_of_their_mean_size": 2.7}}}, {"quantity": "the mean energy of OH(surface) + HF(g) → F(surface) + H₂O(g), with the RPA, in eV", "methods_and_checks": ["r²SCAN+rVV10, as for the other mean energy. The RPA is exact exchange and the random-phase approximation's correlation on PBEsol's orbitals, in the DFT code, as single points without spin on the r²SCAN+rVV10 structures, and rSE adds renormalised single excitations. The slabs have one shifted k-point, or 2×2 where that needed a large correction, and 10 Å or more of vacuum, and the response a cutoff of 200 eV, with the DFT code's own corrections for the mesh and that cutoff. A 2×2 mesh moved three such energies by at most 2%, and six with large corrections by 1 to 22% (about 0.02 eV at most). 400 eV moved three on Si(100) by about 1%. These values haven't been checked against measurements."], "members": [{"member": "0.7 per nm²", "r²SCAN+rVV10": -0.38, "RPA": -0.38, "RPA+rSE": -0.4}, {"member": "1.4 per nm²", "r²SCAN+rVV10": -0.37, "RPA": -0.37, "RPA+rSE": -0.39}, {"member": "2.8 per nm²", "r²SCAN+rVV10": -0.36, "RPA": -0.36, "RPA+rSE": -0.37}, {"member": "4.1 per nm²", "r²SCAN+rVV10": -0.34, "RPA": -0.34, "RPA+rSE": -0.35}], "agreement": {"margin": 0.03, "all methods": {"on_each_member's_sign": {"agree": 4, "disagree": 0}, "on_each_pair's_order": {"agree": 1, "disagree": 0, "too_close_to_tell": 5}}, "RPA against r²SCAN+rVV10": {"on_each_member's_sign": {"agree": 4, "disagree": 0}, "on_each_pair's_order": {"agree": 1, "disagree": 0, "too_close_to_tell": 5}, "mean_difference": 0.0, "mean_absolute_difference_as_percent_of_the_mean_size": 0.0, "mean_absolute_difference_in_changes_between_members_as_percent_of_their_mean_size": null}, "RPA+rSE against r²SCAN+rVV10": {"on_each_member's_sign": {"agree": 4, "disagree": 0}, "on_each_pair's_order": {"agree": 1, "disagree": 0, "too_close_to_tell": 5}, "mean_difference": -0.015, "mean_absolute_difference_as_percent_of_the_mean_size": 4.1, "mean_absolute_difference_in_changes_between_members_as_percent_of_their_mean_size": null}}}]}